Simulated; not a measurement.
{"material": "Pm-3m TlCl(110) on Fm-3m MgO(100)", "family": "junctions of semiconductors and insulators", "design": {"substrate": "MgO", "film": "TlCl", "fit": 1}, "method": "One abrupt interface between two stoichiometric slabs in vacuum, at 0 K, with the film strained to the substrate. Indices are on the axes of each space group's standard setting. Each crystal was relaxed beforehand in r²SCAN+rVV10 in VASP. The learned potential PET-MAD ranked its faces and endings, and with D3 chose the arrangement, and but for magnetic metals and some other magnets set the film's thinning and inner displacements and each slab's far face, which DFT holds as they are. r²SCAN+rVV10 in our DFT code (PAW, 480 eV, dipole correction) relaxed up to 6 Å on each side of the interface, and the same atoms of each slab alone, for up to three pairs of endings. The values are those of the pair with the highest work of separation less the cost of its two cuts, which is the potential's less what the bare slabs gain in DFT. Band edges are those of the unstrained bulk crystals in HSE06, plus any spin–orbit shift, lined up by the atoms' potentials in each slab's middle, and followed to the interface along any field there. The spin–orbit shifts of TlCl are HSE06's own, on that build. They're how far the whole zone's edges move, against the mean potential, when the coupling is turned on.", "check_against_measurements": {"summary": "The valence offsets were compared with published measurements on 103 pairs, whatever face was measured, and the conduction offsets on 40, many of them derived from measured gaps. They were 0.91 and 0.93 eV off (root mean square). Half of the valence offsets were within 0.38 eV, but 19 missed by over 1 eV, and the worst by 3.9 eV. Sorted afterwards, those with a face that is said to be made neutral by a partly filled plane, or with a warning of a field, did no better than predicting no change, and those with a gap of over 6 eV were about 1.2 eV off. The work and the dipole are unchecked. About a fifth of the library was added after this comparison: most of its magnets, ordered alloys and semimetals, every crystal of over 24 atoms, and those with Pr, Nd or a noble gas.", "properties": {"valence offset": {"bar": "missed, with a mean error in a change of 0.92 eV, against a bar of 0.35 and 1.76 for predicting no change", "least_change_taken_as_resolved": "0.95 eV"}, "conduction offset": {"bar": "missed, with a mean error in a change of 0.70 eV, against a bar of 0.35 and 1.42 for predicting no change", "least_change_taken_as_resolved": "0.95 eV"}}}, "known_limit": "Our DFT code often warns that a k-mesh, which is shifted off Γ, lacks the crystal's symmetry. For 107 bulk crystals with that warning, the HSE06 gaps were within 0.1 eV of VASP's. Its effect on the slabs is untested.", "warnings": ["Nothing tests how far the two crystals would react in time, or whether this interface could be grown. Other faces, endings or oxygen contents can give very different values."], "caution": "Some of these results are doubtful; see the notes after them.", "substrate": {"formula": "MgO", "space_group": "Fm-3m", "lattice_lengths_A": [4.185, 4.185, 4.185], "face": "(100)", "cells_in_the_ending": 1, "outer_planes_before_relaxing": "MgO, MgO at 2.1 Å", "on_the_relaxed_bare_face": "each element's outermost atom lies at a depth of 0.0 Å for O and 0.0 Å for Mg", "hse06_gap_eV": 6.69, "r2scan_rvv10_gap_without_spin_orbit_coupling_eV": 5.78, "spin_orbit_coupling_included": false, "bare_ionisation_energy_eV": 6.3, "bare_electron_affinity_eV": -0.39}, "film": {"formula": "TlCl", "space_group": "Pm-3m", "lattice_lengths_A": [3.796, 3.796, 3.796], "face": "(110)", "cells_in_the_ending": 1, "outer_planes_before_relaxing": "TlCl, TlCl at 2.7 Å", "on_the_relaxed_bare_face": "each element's outermost atom lies at a depth of 0.0 Å for Tl and 0.0 Å for Cl", "note": "The lattice lengths are the unstrained crystal's, and the bare levels the strained film's.", "hse06_gap_eV": 2.22, "r2scan_rvv10_gap_without_spin_orbit_coupling_eV": 2.37, "spin_orbit_coupling_included": true, "bare_ionisation_energy_eV": 5.93, "bare_electron_affinity_eV": 3.71}, "fit": "4 cells of TlCl(110) on 9 of MgO(100), with [1-1-2] along [011], in 78.8 Å² and 218 atoms; the film is strained by +1.3% and −4.5% in the plane and +1.6% along its normal", "values": {"valence_offset_eV": 0.38, "conduction_offset_eV": -4.09, "work_of_separation_J_per_m2": 0.45, "shortest_distance_across_A": 2.76, "interface_dipole_eV": 0.01, "alignment": "straddling (type I), with the lower conduction edge in TlCl and the higher valence edge in TlCl"}, "standard_errors": {}, "definitions": {"valence_offset_eV": "The film's valence edge less the substrate's.", "conduction_offset_eV": "The film's conduction edge less the substrate's.", "work_of_separation_J_per_m2": "The energy to part the interface into two relaxed slabs, with the film still strained.", "shortest_distance_across_A": "The shortest distance between an atom of the substrate and one of the film.", "interface_dipole_eV": "How far joining raises the film's levels against the substrate's, from where a common vacuum level puts them."}, "search": ["the learned potential PET-MAD, with D3's dispersion, relaxed 32 placings, and has a work of separation of 0.62 J/m² for this one", "MgO ends, before relaxing and in one cell of its face, in MgO, MgO at 2.1 Å", "TlCl ends, before relaxing and in one cell of its face, in TlCl, TlCl at 2.7 Å"], "other_endings": [], "bonding": "shortest distance across 2.76 Å (Cl–Mg, the film's atom first); contacts within 1.17 times their covalent radii and 0.7 Å of both atoms' shortest: Cl–Mg 1.3 per nm² at 2.76 Å, Tl–Mg 5.1 per nm² at 3.08–3.21 Å", "structure": {"cell_A": [[-8.877, 0.0, 0.0], [-2.959, -8.877, 0.0], [0.0, 0.0, 50.4]], "symbols": "Mg O Mg O Mg O Mg O Mg O Mg O Mg O Mg O Mg O Mg O Mg O Mg O Mg O Mg O Mg O Mg O Mg O Mg O Mg O Mg O Mg O Mg O Mg O Mg O Mg O Mg O Mg O Mg O Mg O Mg O Mg O Mg O Mg O Mg O Mg O Mg O Mg O Mg O Mg O Mg O Mg O Mg O Mg O Mg O Mg O Mg O Mg O Mg O Mg O Mg O Mg O Mg O Mg O Mg O Mg O Mg O Mg O Mg O Mg O Mg O Mg O Mg O Mg O Mg O Mg O Mg O Mg O Mg O Mg O Mg O Mg O Mg O Mg O Mg O Mg O Mg O Mg O Mg O Mg O Mg O Mg O Tl Cl Tl Cl Tl Cl Tl Cl Tl Cl Tl Cl Tl Cl Tl Cl Tl Cl Tl Cl Tl Cl Tl Cl Tl Cl Tl Cl Tl Cl Tl Cl Tl Cl Tl Cl Tl Cl Tl Cl Tl Cl Tl Cl Tl Cl Tl Cl Tl Cl Tl Cl Tl Cl Tl Cl", "substrate_atoms": 162, "positions_from_the_learned_potential_A": [[-8.88, -5.92, 7.21], [-7.4, -4.44, 7.19], [-7.4, -4.44, 9.29], [-8.88, -5.92, 9.31], [-5.92, -2.96, 11.39], [-7.4, -4.44, 11.41], [-7.4, -4.44, 13.49], [-8.88, -2.96, 13.49], [-8.88, -5.92, 15.58], [-7.4, -4.44, 15.58], [-7.4, -4.44, 17.67], [-5.92, -5.92, 17.67], [-8.88, -5.92, 19.78], [-7.4, -4.44, 19.75], [-7.4, -4.44, 21.88], [-8.88, -5.92, 21.84], [-8.88, -5.92, 24.13], [-7.41, -4.44, 23.93], [-8.88, -2.96, 7.21], [-7.4, -1.48, 7.19], [-7.4, -1.48, 9.29], [-8.88, -2.96, 9.31], [-5.92, -0.0, 11.39], [-7.4, -1.48, 11.41], [-7.4, -1.48, 13.49], [-8.88, -0.0, 13.49], [-8.88, -2.96, 15.58], [-7.4, -1.48, 15.58], [-7.4, -1.48, 17.67], [-5.92, -2.96, 17.67], [-8.88, -2.96, 19.78], [-7.4, -1.48, 19.75], [-7.4, -1.48, 21.89], [-8.88, -2.96, 21.84], [-8.87, -2.97, 23.89], [-7.39, -1.48, 24.0], [-5.92, -5.92, 7.21], [-4.44, -4.44, 7.19], [-4.44, -4.44, 9.29], [-5.92, -5.92, 9.31], [-2.96, -2.96, 11.39], [-4.44, -4.44, 11.41], [-4.44, -4.44, 13.49], [-5.92, -2.96, 13.49], [-5.92, -5.92, 15.58], [-4.44, -4.44, 15.58], [-4.44, -4.44, 17.67], [-2.96, -5.92, 17.67], [-5.92, -5.92, 19.78], [-4.44, -4.44, 19.75], [-4.44, -4.43, 21.88], [-5.92, -5.92, 21.84], [-5.92, -5.9, 23.91], [-4.41, -4.45, 23.96], [-5.92, -2.96, 7.21], [-4.44, -1.48, 7.19], [-4.44, -1.48, 9.29], [-5.92, -2.96, 9.31], [-2.96, -0.0, 11.39], [-4.44, -1.48, 11.41], [-4.44, -1.48, 13.49], [-5.92, -0.0, 13.49], [-5.92, -2.96, 15.58], [-4.44, -1.48, 15.58], [-4.44, -1.48, 17.67], [-2.96, -2.96, 17.67], [-5.92, -2.96, 19.78], [-4.44, -1.48, 19.75], [-4.45, -1.49, 21.87], [-5.92, -2.96, 21.85], [-5.92, -2.98, 24.09], [-4.46, -1.48, 23.93], [-5.92, -0.0, 7.21], [-7.4, -7.4, 7.19], [-7.4, -7.4, 9.29], [-5.92, -0.0, 9.31], [-5.92, -5.92, 11.39], [-7.4, -7.4, 11.41], [-7.4, -7.4, 13.49], [-8.88, -5.92, 13.49], [-5.92, -0.0, 15.58], [-7.4, -7.4, 15.58], [-7.4, -7.4, 17.67], [-2.96, -0.0, 17.67], [-5.92, -0.0, 19.78], [-7.4, -7.4, 19.75], [-7.4, -7.39, 21.88], [-5.92, -0.0, 21.84], [-8.88, -8.87, 23.89], [-7.38, -7.42, 23.99], [-2.96, -5.92, 7.21], [-1.48, -4.44, 7.19], [-1.48, -4.44, 9.29], [-2.96, -5.92, 9.31], [-8.88, -2.96, 11.39], [-1.48, -4.44, 11.41], [-1.48, -4.44, 13.49], [-2.96, -2.96, 13.49], [-2.96, -5.92, 15.58], [-1.48, -4.44, 15.58], [-1.48, -4.44, 17.67], [-8.88, -5.92, 17.67], [-2.96, -5.92, 19.78], [-10.36, -4.44, 19.75], [-10.35, -4.45, 21.88], [-2.96, -5.92, 21.84], [-2.95, -5.94, 23.91], [-1.5, -4.42, 23.98], [-2.96, -2.96, 7.21], [-1.48, -1.48, 7.19], [-1.48, -1.48, 9.29], [-2.96, -2.96, 9.31], [-0.0, -0.0, 11.39], [-1.48, -1.48, 11.41], [-1.48, -1.48, 13.49], [-2.96, -0.0, 13.49], [-2.96, -2.96, 15.58], [-1.48, -1.48, 15.58], [-1.48, -1.48, 17.67], [-8.88, -2.96, 17.67], [-2.96, -2.96, 19.78], [-1.48, -1.48, 19.75], [-1.47, -1.47, 21.87], [-2.95, -2.96, 21.84], [-2.96, -2.93, 23.96], [-1.46, -1.48, 23.94], [-2.96, -0.0, 7.21], [-4.44, -7.4, 7.19], [-4.44, -7.4, 9.29], [-2.96, -0.0, 9.31], [-2.96, -5.92, 11.39], [-4.44, -7.4, 11.41], [-4.44, -7.4, 13.49], [-5.92, -5.92, 13.49], [-2.96, -0.0, 15.58], [-4.44, -7.4, 15.58], [-4.44, -7.4, 17.67], [-0.0, -0.0, 17.67], [-2.96, -0.0, 19.78], [-4.44, -7.4, 19.75], [-4.44, -7.41, 21.87], [-2.96, -0.0, 21.85], [-2.95, -0.03, 23.96], [-4.46, -7.38, 23.95], [-0.0, -0.0, 7.21], [-10.36, -7.4, 7.19], [-10.36, -7.4, 9.29], [-0.0, -0.0, 9.31], [-8.88, -5.92, 11.39], [-10.36, -7.4, 11.41], [-10.36, -7.4, 13.49], [-2.96, -5.92, 13.49], [0.0, 0.0, 15.58], [-10.36, -7.4, 15.58], [-10.36, -7.4, 17.67], [-8.88, -8.88, 17.67], [-11.83, -8.88, 19.78], [-10.36, -7.4, 19.75], [-10.35, -7.39, 21.88], [-11.83, -8.88, 21.85], [-2.96, -8.85, 24.09], [-10.35, -7.39, 23.93], [-2.99, -4.8, 43.21], [-2.99, -1.47, 43.16], [-4.45, -2.57, 40.53], [-1.5, -3.69, 40.59], [-2.98, -4.8, 37.76], [-2.98, -1.47, 37.76], [-4.46, -2.58, 35.03], [-1.5, -3.69, 35.03], [-2.98, -4.8, 32.31], [-2.98, -1.47, 32.31], [-4.44, -2.57, 29.62], [-1.5, -3.71, 29.5], [-3.02, -4.76, 26.94], [-2.98, -1.48, 26.9], [-8.91, -2.58, 43.21], [-2.99, -8.13, 43.16], [-1.49, -0.35, 40.53], [-7.42, -1.47, 40.59], [-8.9, -2.58, 37.76], [-2.98, -8.13, 37.76], [-1.5, -0.36, 35.03], [-7.42, -1.47, 35.03], [-8.9, -2.58, 32.31], [-2.98, -8.13, 32.31], [-1.49, -0.36, 29.62], [-7.41, -1.48, 29.47], [-8.94, -2.58, 26.96], [-2.98, -8.29, 26.77], [-5.95, -0.36, 43.21], [-8.91, -5.91, 43.16], [-10.37, -7.01, 40.53], [-7.42, -8.13, 40.59], [-5.94, -0.36, 37.76], [-8.9, -5.91, 37.76], [-10.38, -7.02, 35.03], [-7.42, -8.13, 35.03], [-5.94, -0.36, 32.31], [-8.9, -5.91, 32.31], [-10.37, -7.02, 29.58], [-7.42, -8.12, 29.5], [-5.94, -0.41, 26.96], [-8.89, -5.92, 26.78], [-5.95, -7.02, 43.21], [-5.95, -3.69, 43.16], [-7.41, -4.79, 40.53], [-4.46, -5.91, 40.59], [-5.94, -7.02, 37.76], [-5.94, -3.69, 37.76], [-7.42, -4.8, 35.03], [-4.46, -5.91, 35.03], [-5.94, -7.02, 32.31], [-5.94, -3.69, 32.31], [-7.4, -4.79, 29.59], [-4.46, -5.91, 29.47], [-5.95, -7.09, 26.95], [-5.93, -3.55, 26.78]], "relaxed_positions_A": [[-8.88, -5.92, 7.21], [-7.4, -4.44, 7.19], [-7.4, -4.44, 9.29], [-8.88, -5.92, 9.31], [-5.92, -2.96, 11.39], [-7.4, -4.44, 11.41], [-7.4, -4.44, 13.49], [-8.88, -2.96, 13.49], [-8.88, -5.92, 15.58], [-7.4, -4.44, 15.58], [-7.4, -4.44, 17.67], [-5.92, -5.92, 17.67], [-8.88, -5.92, 19.78], [-7.4, -4.44, 19.77], [-7.4, -4.44, 21.88], [-8.88, -5.92, 21.88], [-8.88, -5.92, 24.11], [-7.4, -4.44, 23.96], [-8.88, -2.96, 7.21], [-7.4, -1.48, 7.19], [-7.4, -1.48, 9.29], [-8.88, -2.96, 9.31], [-5.92, -0.0, 11.39], [-7.4, -1.48, 11.41], [-7.4, -1.48, 13.49], [-8.88, 0.0, 13.49], [-8.88, -2.96, 15.58], [-7.4, -1.48, 15.58], [-7.4, -1.48, 17.67], [-5.92, -2.96, 17.67], [-8.88, -2.96, 19.77], [-7.4, -1.48, 19.78], [-7.4, -1.48, 21.88], [-8.88, -2.96, 21.86], [-8.87, -2.97, 23.9], [-7.4, -1.48, 24.05], [-5.92, -5.92, 7.21], [-4.44, -4.44, 7.19], [-4.44, -4.44, 9.29], [-5.92, -5.92, 9.31], [-2.96, -2.96, 11.39], [-4.44, -4.44, 11.41], [-4.44, -4.44, 13.49], [-5.92, -2.96, 13.49], [-5.92, -5.92, 15.58], [-4.44, -4.44, 15.58], [-4.44, -4.44, 17.67], [-2.96, -5.92, 17.67], [-5.92, -5.92, 19.77], [-4.44, -4.44, 19.77], [-4.44, -4.43, 21.87], [-5.91, -5.92, 21.86], [-5.92, -5.9, 23.91], [-4.41, -4.45, 24.01], [-5.92, -2.96, 7.21], [-4.44, -1.48, 7.19], [-4.44, -1.48, 9.29], [-5.92, -2.96, 9.31], [-2.96, -0.0, 11.39], [-4.44, -1.48, 11.41], [-4.44, -1.48, 13.49], [-5.92, 0.0, 13.49], [-5.92, -2.96, 15.58], [-4.44, -1.48, 15.58], [-4.44, -1.48, 17.67], [-2.96, -2.96, 17.67], [-5.92, -2.96, 19.78], [-4.44, -1.48, 19.77], [-4.45, -1.49, 21.88], [-5.92, -2.96, 21.88], [-5.92, -2.98, 24.07], [-4.45, -1.47, 23.98], [-5.92, -0.0, 7.21], [-7.4, -7.4, 7.19], [-7.4, -7.4, 9.29], [-5.92, -0.0, 9.31], [-5.92, -5.92, 11.39], [-7.4, -7.4, 11.41], [-7.4, -7.4, 13.49], [-8.88, -5.92, 13.49], [-5.92, 0.0, 15.58], [-7.4, -7.4, 15.58], [-7.4, -7.4, 17.67], [-2.96, 0.0, 17.67], [-5.92, 0.0, 19.77], [-7.4, -7.4, 19.77], [-7.4, -7.39, 21.88], [-5.92, -0.0, 21.86], [-8.88, -8.87, 23.9], [-7.38, -7.41, 24.04], [-2.96, -5.92, 7.21], [-1.48, -4.44, 7.19], [-1.48, -4.44, 9.29], [-2.96, -5.92, 9.31], [-8.88, -2.96, 11.39], [-1.48, -4.44, 11.41], [-1.48, -4.44, 13.49], [-2.96, -2.96, 13.49], [-2.96, -5.92, 15.58], [-1.48, -4.44, 15.58], [-1.48, -4.44, 17.67], [-8.88, -5.92, 17.67], [-2.96, -5.92, 19.77], [-10.36, -4.44, 19.77], [-10.35, -4.45, 21.88], [-2.96, -5.92, 21.86], [-2.95, -5.94, 23.91], [-1.5, -4.42, 24.03], [-2.96, -2.96, 7.21], [-1.48, -1.48, 7.19], [-1.48, -1.48, 9.29], [-2.96, -2.96, 9.31], [-0.0, -0.0, 11.39], [-1.48, -1.48, 11.41], [-1.48, -1.48, 13.49], [-2.96, 0.0, 13.49], [-2.96, -2.96, 15.58], [-1.48, -1.48, 15.58], [-1.48, -1.48, 17.67], [-8.88, -2.96, 17.67], [-2.96, -2.96, 19.77], [-1.48, -1.48, 19.77], [-1.47, -1.47, 21.88], [-2.95, -2.96, 21.87], [-2.96, -2.93, 23.96], [-1.46, -1.49, 23.98], [-2.96, -0.0, 7.21], [-4.44, -7.4, 7.19], [-4.44, -7.4, 9.29], [-2.96, -0.0, 9.31], [-2.96, -5.92, 11.39], [-4.44, -7.4, 11.41], [-4.44, -7.4, 13.49], [-5.92, -5.92, 13.49], [-2.96, 0.0, 15.58], [-4.44, -7.4, 15.58], [-4.44, -7.4, 17.67], [0.0, 0.0, 17.67], [-2.96, -0.0, 19.77], [-4.44, -7.4, 19.77], [-4.44, -7.41, 21.87], [-2.96, 0.0, 21.87], [-2.95, -0.03, 23.96], [-4.46, -7.38, 24.0], [-0.0, -0.0, 7.21], [-10.36, -7.4, 7.19], [-10.36, -7.4, 9.29], [-0.0, -0.0, 9.31], [-8.88, -5.92, 11.39], [-10.36, -7.4, 11.41], [-10.36, -7.4, 13.49], [-2.96, -5.92, 13.49], [0.0, 0.0, 15.58], [-10.36, -7.4, 15.58], [-10.36, -7.4, 17.67], [-8.88, -8.88, 17.67], [-11.83, -8.88, 19.78], [-10.36, -7.4, 19.77], [-10.35, -7.39, 21.88], [-11.83, -8.88, 21.88], [-2.96, -8.86, 24.07], [-10.35, -7.4, 23.96], [-2.99, -4.8, 43.22], [-2.99, -1.48, 43.17], [-4.46, -2.58, 40.54], [-1.51, -3.69, 40.6], [-2.99, -4.8, 37.77], [-2.99, -1.47, 37.77], [-4.46, -2.58, 35.05], [-1.51, -3.69, 35.05], [-2.99, -4.8, 32.32], [-2.99, -1.47, 32.32], [-4.46, -2.59, 29.63], [-1.5, -3.7, 29.57], [-3.05, -4.73, 26.88], [-2.99, -1.48, 27.01], [-8.91, -2.58, 43.22], [-2.99, -8.13, 43.17], [-1.5, -0.36, 40.54], [-7.42, -1.47, 40.6], [-8.9, -2.58, 37.77], [-2.99, -8.13, 37.77], [-1.51, -0.36, 35.05], [-7.42, -1.47, 35.05], [-8.9, -2.58, 32.32], [-2.99, -8.13, 32.32], [-1.5, -0.34, 29.62], [-7.43, -1.48, 29.56], [-8.96, -2.54, 26.95], [-2.99, -8.28, 26.89], [-5.95, -0.37, 43.22], [-8.91, -5.91, 43.17], [-10.37, -7.01, 40.54], [-7.42, -8.13, 40.6], [-5.94, -0.36, 37.77], [-8.9, -5.91, 37.77], [-10.38, -7.02, 35.05], [-7.42, -8.13, 35.05], [-5.94, -0.36, 32.32], [-8.9, -5.91, 32.32], [-10.39, -7.01, 29.52], [-7.43, -8.13, 29.57], [-5.94, -0.44, 26.95], [-8.9, -5.92, 26.87], [-5.95, -7.02, 43.22], [-5.95, -3.7, 43.17], [-7.41, -4.79, 40.54], [-4.46, -5.91, 40.6], [-5.94, -7.02, 37.77], [-5.94, -3.69, 37.77], [-7.42, -4.8, 35.05], [-4.46, -5.91, 35.05], [-5.94, -7.02, 32.32], [-5.94, -3.69, 32.32], [-7.42, -4.81, 29.53], [-4.47, -5.91, 29.54], [-5.95, -7.11, 26.88], [-5.95, -3.56, 26.89]], "largest_force_eV_per_A": 0.025}, "notes_on_the_results": {"warnings": ["The comparison with measurements had no search of the whole zone, and took every spin–orbit shift from r²SCAN, so it doesn't test how the edges of TlCl are found here."]}, "run_times": ["structure search with the learned potential PET-MAD and D3 (218 atoms): 281 s on 16 vCPUs (Intel Xeon).", "r²SCAN+rVV10 potentials and edges of a bulk crystal in our DFT code, 2 runs (2 atoms): 4 to 6 s each on 16 vCPUs (AMD EPYC, Intel Xeon).", "HSE06 band edges of a bulk crystal in our DFT code, 2 runs (2 atoms): 4 s each on 16 vCPUs (AMD EPYC).", "r²SCAN+rVV10 relaxation of a slab in our DFT code, 3 runs (56 to 218 atoms): 28 to 601 s each on 16 vCPUs (AMD EPYC, Intel Xeon).", "r²SCAN+rVV10 single point of a slab in our DFT code, 3 runs (56 to 218 atoms): 66 to 375 s each on 16 vCPUs (AMD EPYC, Intel Xeon).", "HSE06 band edges of MgO, at listed points and over the zone, in our DFT code (2 atoms): 10 s on 16 vCPUs (Intel Xeon).", "HSE06 band edges of TlCl, at listed points and over the zone, in our DFT code (2 atoms): 6 s on 16 vCPUs (AMD EPYC).", "HSE06 band edges of TlCl over the zone, without and with spin–orbit coupling, each started from r²SCAN, in our DFT code (2 atoms): 19 s on 16 vCPUs (Intel Xeon)."]}